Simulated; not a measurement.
{"material": "Pm-3m ScPt(110) on C2/m In₂Si₂O₇(110)", "family": "metals on semiconductors and insulators", "design": {"substrate": "In2Si2O7", "film": "ScPt", "fit": 1}, "method": "One abrupt interface between two stoichiometric slabs in vacuum, at 0 K, with the film strained to the substrate. Indices are on the axes of each space group's standard setting. Each crystal was relaxed beforehand in r²SCAN+rVV10 in VASP. The learned potential PET-MAD ranked its faces and endings, and with D3 chose the arrangement, and but for magnetic metals and some other magnets set the film's thinning and inner displacements and each slab's far face, which DFT holds as they are. r²SCAN+rVV10 in our DFT code (PAW, 480 eV, dipole correction) relaxed up to 6 Å on each side of the interface, and the same atoms of each slab alone, for up to three pairs of endings. The values are those of the pair with the highest work of separation less the cost of its two cuts, which is the potential's less what the bare slabs gain in DFT. Band edges are those of the unstrained bulk crystals in HSE06, plus any spin–orbit shift from r²SCAN in VASP, lined up by the atoms' potentials in each slab's middle, and followed to the interface along any field there.", "check_against_measurements": {"summary": "The barriers were compared with published measurements on 249 pairs, whatever face was measured and with a pair's two barriers related by its measured gap, and were 0.45 eV off for electrons and 0.53 for holes (root mean square), with the largest misses on wide gaps. Their differences between two substrates under one metal beat predicting none, though for electrons only narrowly without the gaps of over 5 eV, but those between two metals on one substrate didn't: they were 0.44 eV off against 0.38, though 70% of those measured at 0.2 eV or more had the right sign. The works were compared with those of 62 pairs, mostly from liquid drops on ceramics or glass and then raised by 28% (the median by which the solid metals' calculated surface energies exceed their liquids' measured surface tensions), and were 0.76 J/m² too high on average, most of all on nitrides, SiC and diamond, and their differences were worse than predicting none (1.04 against 0.54 J/m²). The dipole is unchecked. Where two metals' barriers were calculated to differ by 0.65 eV or more, the measured difference was typically a third of that, so a ranking of metals is the calculation's, and may not hold in real contacts. The 25 electron barriers that were calculated at 0.6 eV or less, with 1.5 eV or more for holes, were 0.5 eV too low on average. About a fifth of the library was added after this comparison: most of its magnets, ordered alloys and semimetals, every crystal of over 24 atoms, and those with Pr, Nd or a noble gas. Eleven electron barriers with those metals, seven of them Cr's, were then 0.77 eV off, or 0.43 without Cr on BN, which was 2.2 eV too low. Three more were stopped unfinished.", "properties": {"electron barrier": {"bar": "missed, with an error in a change of substrate of 0.63 eV, against a bar of 0.40 and 1.31 for predicting no change", "least_change_taken_as_resolved": "0.65 eV"}, "hole barrier": {"bar": "missed, with an error in a change of substrate of 0.80 eV, against a bar of 0.40 and 1.71 for predicting no change", "least_change_taken_as_resolved": "0.8 eV"}}, "failed": {"a barrier's change between two metals on one substrate": "an error of 0.44 eV, against a bar of 0.40 and 0.38 for predicting no change", "work of separation": "an error in a change of 1.04 J/m², against a bar of 0.45 and 0.54 for predicting no change"}}, "known_limit": "Against measurements of liquid metals on crystals with a gap, this method's works of separation did worse than predicting no change. They are those of ideal, clean faces, and can be many times the measured ones, above all on diamond, SiC and nitrides.", "warnings": ["Nothing tests how far the two crystals would react in time, or whether this interface could be grown. Other faces, endings or oxygen contents can give very different values."], "substrate": {"formula": "In2Si2O7", "space_group": "C2/m", "lattice_lengths_A": [6.643, 8.621, 4.704], "face": "(110)", "cells_in_the_ending": 1, "outer_planes_before_relaxing": "O₂, In at 0.4 Å, Si at 0.9 Å, O at 1.6 Å", "on_the_relaxed_bare_face": "each element's outermost atom lies at a depth of 0.0 Å for O, 0.7 Å for In and 0.9 Å for Si", "hse06_gap_eV": 4.78, "r2scan_rvv10_gap_without_spin_orbit_coupling_eV": 3.6, "spin_orbit_coupling_included": true, "bare_ionisation_energy_eV": 8.74, "bare_electron_affinity_eV": 3.97}, "film": {"formula": "ScPt", "space_group": "Pm-3m", "lattice_lengths_A": [3.282, 3.282, 3.282], "face": "(110)", "cells_in_the_ending": 1, "outer_planes_before_relaxing": "ScPt, ScPt at 2.3 Å", "on_the_relaxed_bare_face": "each element's outermost atom lies at a depth of 0.0 Å for Sc and 0.3 Å for Pt", "note": "The lattice lengths are the unstrained crystal's, and the bare levels the strained film's.", "bare_work_function_eV": 3.71}, "fit": "5 cells of ScPt(110) on 3 of In₂Si₂O₇(110), with [1-1-1] along [1-10], in 76.1 Å² and 182 atoms; the film is strained by +4.4% and −4.3% in the plane and +0.2% along its normal", "values": {"electron_barrier_eV": 0.7, "hole_barrier_eV": 4.07, "work_of_separation_J_per_m2": 2.4, "shortest_distance_across_A": 1.97, "interface_dipole_eV": -0.96}, "standard_errors": {}, "definitions": {"electron_barrier_eV": "The substrate's conduction edge less the Fermi level.", "hole_barrier_eV": "The Fermi level less the substrate's valence edge.", "work_of_separation_J_per_m2": "The energy to part the interface into two relaxed slabs, with the film still strained.", "shortest_distance_across_A": "The shortest distance between an atom of the substrate and one of the film.", "interface_dipole_eV": "How far joining raises the film's levels against the substrate's, from where a common vacuum level puts them."}, "search": ["the learned potential PET-MAD, with D3's dispersion, relaxed 32 placings, and has a work of separation of 2.47 J/m² for this one", "In₂Si₂O₇ ends, before relaxing and in one cell of its face, in O₂, In at 0.4 Å, Si at 0.9 Å, O at 1.6 Å", "ScPt ends, before relaxing and in one cell of its face, in ScPt, ScPt at 2.3 Å"], "other_endings": [], "bonding": "shortest distance across 1.97 Å (Sc–O, the film's atom first); contacts within 1.17 times their covalent radii and 0.7 Å of both atoms' shortest: Sc–O 7.9 per nm² at 1.97–2.14 Å, Pt–In 3.9 per nm² at 2.70–2.84 Å", "structure": {"cell_A": [[-0.734, 5.392, 0.0], [-14.112, 0.0, 0.0], [0.0, 0.0, 44.8]], "symbols": "O O In Si O O O Si In O O O O In Si O O O Si In O O O O In Si O O O Si In O O O O In Si O O O Si In O O O O In Si O O O Si In O O O O In Si O O O Si In O O O O In Si O O O Si In O O O O In Si O O O Si In O O O O In Si O O O Si In O O O O In Si O O O Si In O O O O In Si O O O Si In O O O O In Si O O O Si In O O Sc Pt Sc Pt Sc Pt Sc Pt Sc Pt Sc Pt Sc Pt Sc Pt Sc Pt Sc Pt Sc Pt Sc Pt Sc Pt Sc Pt Sc Pt Sc Pt Sc Pt Sc Pt Sc Pt Sc Pt Sc Pt Sc Pt Sc Pt Sc Pt Sc Pt", "substrate_atoms": 132, "positions_from_the_learned_potential_A": [[-6.76, 0.38, 7.1], [-9.83, 2.64, 6.88], [-8.44, 4.0, 7.56], [-6.02, 1.64, 7.82], [-7.12, 2.64, 8.57], [-5.06, 1.06, 9.0], [-9.1, 4.26, 9.52], [-9.24, 0.08, 10.18], [-7.64, 2.99, 10.63], [-6.54, 4.82, 10.96], [-8.34, 1.05, 11.14], [-6.22, 2.23, 12.19], [-8.81, 3.91, 12.19], [-6.91, 0.28, 12.62], [-5.3, 3.25, 13.07], [-6.22, 4.39, 13.81], [-9.26, 2.39, 14.22], [-7.59, 0.4, 14.62], [-8.51, 1.54, 15.36], [-6.91, 4.51, 15.81], [-5.0, 0.87, 16.24], [-7.59, 2.55, 16.24], [-5.49, 3.73, 17.37], [-7.34, 0.02, 17.37], [-6.17, 1.77, 17.8], [-9.27, 4.75, 18.25], [-9.46, 0.49, 18.99], [-8.52, 3.89, 19.39], [-6.86, 1.9, 19.8], [-7.78, 3.03, 20.54], [-5.44, 0.62, 20.99], [-8.97, 2.37, 21.42], [-6.86, 4.05, 21.42], [-9.46, 5.25, 22.39], [-6.56, 1.49, 22.64], [-5.49, 3.33, 23.0], [-7.82, 0.77, 23.38], [-8.65, 1.88, 24.21], [-7.97, 4.97, 24.32], [-5.87, 3.8, 25.16], [-7.15, 4.68, 25.67], [-9.39, 2.1, 26.16], [-8.13, 3.87, 26.68], [-6.23, 0.74, 26.44], [-2.06, 0.38, 7.1], [-5.12, 2.64, 6.88], [-3.73, 4.0, 7.56], [-1.32, 1.64, 7.82], [-2.42, 2.64, 8.57], [-0.35, 1.06, 9.0], [-4.39, 4.26, 9.52], [-4.53, 0.08, 10.18], [-2.94, 2.99, 10.63], [-1.83, 4.82, 10.96], [-3.64, 1.05, 11.14], [-1.52, 2.23, 12.19], [-4.11, 3.91, 12.19], [-2.2, 0.28, 12.62], [-0.6, 3.25, 13.07], [-1.52, 4.39, 13.81], [-4.55, 2.39, 14.22], [-2.89, 0.4, 14.62], [-3.81, 1.54, 15.36], [-2.2, 4.51, 15.81], [-0.3, 0.87, 16.24], [-2.89, 2.55, 16.24], [-0.78, 3.73, 17.37], [-2.64, 0.02, 17.37], [-1.47, 1.77, 17.8], [-4.57, 4.75, 18.25], [-4.75, 0.49, 18.99], [-3.82, 3.89, 19.39], [-2.15, 1.9, 19.8], [-3.08, 3.03, 20.54], [-0.73, 0.62, 20.99], [-4.27, 2.37, 21.42], [-2.15, 4.05, 21.42], [-4.76, 5.27, 22.57], [-1.88, 1.52, 22.58], [-0.7, 3.28, 22.93], [-3.15, 0.95, 23.4], [-4.05, 2.13, 24.11], [-2.49, 0.2, 24.69], [-1.48, 3.56, 24.89], [-2.29, 4.75, 25.66], [-4.53, 2.27, 26.15], [-3.26, 4.09, 26.76], [-0.47, 0.28, 26.44], [-11.47, 0.38, 7.1], [-0.42, 2.64, 6.88], [-13.14, 4.0, 7.56], [-10.72, 1.64, 7.82], [-11.82, 2.64, 8.57], [-9.76, 1.06, 9.0], [-13.8, 4.26, 9.52], [-13.94, 0.08, 10.18], [-12.35, 2.99, 10.63], [-11.24, 4.82, 10.96], [-13.05, 1.05, 11.14], [-10.93, 2.23, 12.19], [-13.51, 3.91, 12.19], [-11.61, 0.28, 12.62], [-10.0, 3.25, 13.07], [-10.93, 4.39, 13.81], [-13.96, 2.39, 14.22], [-12.3, 0.4, 14.62], [-13.22, 1.54, 15.36], [-11.61, 4.51, 15.81], [-9.71, 0.87, 16.24], [-12.3, 2.55, 16.24], [-10.19, 3.73, 17.37], [-12.05, 0.02, 17.37], [-10.88, 1.77, 17.8], [-13.97, 4.75, 18.25], [-14.16, 0.49, 18.99], [-13.23, 3.89, 19.39], [-11.56, 1.9, 19.8], [-12.48, 3.03, 20.54], [-10.14, 0.62, 20.99], [-13.68, 2.37, 21.42], [-11.56, 4.05, 21.42], [-14.19, 5.27, 22.65], [-11.28, 1.44, 22.7], [-10.1, 3.27, 22.89], [-12.53, 0.86, 23.57], [-13.45, 2.04, 24.26], [-12.63, 5.3, 24.78], [-10.71, 3.35, 24.83], [-11.62, 4.4, 25.65], [-14.33, 2.46, 26.23], [-12.39, 3.41, 26.7], [-10.58, 5.31, 26.49], [-3.78, 3.68, 37.92], [-6.68, 4.22, 37.65], [-5.41, 5.29, 35.56], [-5.04, 2.6, 35.61], [-3.77, 3.67, 33.27], [-6.67, 4.21, 33.27], [-5.37, 5.27, 31.02], [-5.05, 2.54, 31.07], [-3.74, 3.7, 28.63], [-6.48, 4.14, 29.02], [-6.31, 1.52, 37.92], [-9.2, 2.06, 37.65], [-7.94, 3.14, 35.56], [-7.57, 0.44, 35.61], [-6.3, 1.52, 33.27], [-9.2, 2.06, 33.27], [-7.9, 3.1, 30.96], [-7.63, 0.39, 30.74], [-6.23, 1.4, 28.41], [-9.22, 1.97, 28.88], [-9.57, 4.76, 37.92], [-12.47, 5.29, 37.65], [-10.47, 0.98, 35.56], [-10.84, 3.68, 35.61], [-9.57, 4.75, 33.27], [-12.46, 5.29, 33.27], [-10.44, 1.0, 31.04], [-10.65, 3.71, 30.83], [-9.43, 4.68, 28.13], [-12.4, 5.37, 29.05], [-12.1, 2.6, 37.92], [-0.88, 3.14, 37.65], [-13.73, 4.21, 35.56], [-13.36, 1.52, 35.61], [-12.1, 2.6, 33.27], [-0.88, 3.14, 33.27], [-13.65, 4.17, 31.01], [-13.42, 1.47, 31.04], [-12.08, 2.68, 28.56], [-0.79, 2.92, 28.91], [-0.51, 0.44, 37.92], [-3.41, 0.98, 37.65], [-2.15, 2.06, 35.56], [-2.51, 4.75, 35.61], [-0.51, 0.44, 33.27], [-3.41, 0.98, 33.27], [-2.15, 1.95, 31.0], [-2.29, 4.66, 30.82], [-0.32, 0.25, 28.46], [-3.49, 1.05, 28.91]], "relaxed_positions_A": [[-6.76, 0.38, 7.1], [-9.83, 2.64, 6.88], [-8.44, 4.0, 7.56], [-6.02, 1.64, 7.82], [-7.12, 2.64, 8.57], [-5.06, 1.06, 9.0], [-9.1, 4.26, 9.52], [-9.24, 0.08, 10.18], [-7.64, 2.99, 10.63], [-6.54, 4.82, 10.96], [-8.34, 1.05, 11.14], [-6.22, 2.23, 12.19], [-8.81, 3.91, 12.19], [-6.91, 0.28, 12.62], [-5.3, 3.25, 13.07], [-6.22, 4.39, 13.81], [-9.26, 2.39, 14.22], [-7.59, 0.4, 14.62], [-8.51, 1.54, 15.36], [-6.91, 4.51, 15.81], [-5.0, 0.87, 16.24], [-7.59, 2.55, 16.24], [-5.49, 3.73, 17.37], [-7.34, 0.02, 17.37], [-6.17, 1.77, 17.8], [-9.27, 4.75, 18.25], [-9.46, 0.49, 18.99], [-8.52, 3.89, 19.39], [-6.86, 1.9, 19.8], [-7.78, 3.03, 20.54], [-5.44, 0.62, 20.99], [-8.97, 2.37, 21.42], [-6.86, 4.05, 21.42], [-9.44, 5.24, 22.36], [-6.56, 1.49, 22.63], [-5.49, 3.33, 23.05], [-7.8, 0.75, 23.37], [-8.64, 1.85, 24.2], [-7.96, 4.93, 24.28], [-5.84, 3.83, 25.17], [-7.14, 4.7, 25.66], [-9.36, 2.08, 26.17], [-8.09, 3.87, 26.68], [-6.28, 0.8, 26.37], [-2.06, 0.38, 7.1], [-5.12, 2.64, 6.88], [-3.73, 4.0, 7.56], [-1.32, 1.64, 7.82], [-2.42, 2.64, 8.57], [-0.35, 1.06, 9.0], [-4.39, 4.26, 9.52], [-4.53, 0.08, 10.18], [-2.94, 2.99, 10.63], [-1.83, 4.82, 10.96], [-3.64, 1.05, 11.14], [-1.52, 2.23, 12.19], [-4.11, 3.91, 12.19], [-2.2, 0.28, 12.62], [-0.6, 3.25, 13.07], [-1.52, 4.39, 13.81], [-4.55, 2.39, 14.22], [-2.89, 0.4, 14.62], [-3.81, 1.54, 15.36], [-2.2, 4.51, 15.81], [-0.3, 0.87, 16.24], [-2.89, 2.55, 16.24], [-0.78, 3.73, 17.37], [-2.64, 0.02, 17.37], [-1.47, 1.77, 17.8], [-4.57, 4.75, 18.25], [-4.75, 0.49, 18.99], [-3.82, 3.89, 19.39], [-2.15, 1.9, 19.8], [-3.08, 3.03, 20.54], [-0.73, 0.62, 20.99], [-4.27, 2.37, 21.42], [-2.15, 4.05, 21.42], [-4.75, 5.26, 22.54], [-1.89, 1.54, 22.54], [-0.69, 3.28, 22.96], [-3.13, 0.94, 23.39], [-4.05, 2.1, 24.11], [-2.44, 0.19, 24.64], [-1.5, 3.53, 24.89], [-2.28, 4.74, 25.65], [-4.42, 2.19, 26.18], [-3.28, 4.14, 26.76], [-0.44, 0.26, 26.42], [-11.47, 0.38, 7.1], [-0.42, 2.64, 6.88], [-13.14, 4.0, 7.56], [-10.72, 1.64, 7.82], [-11.82, 2.64, 8.57], [-9.76, 1.06, 9.0], [-13.8, 4.26, 9.52], [-13.94, 0.08, 10.18], [-12.35, 2.99, 10.63], [-11.24, 4.82, 10.96], [-13.05, 1.05, 11.14], [-10.93, 2.23, 12.19], [-13.51, 3.91, 12.19], [-11.61, 0.28, 12.62], [-10.0, 3.25, 13.07], [-10.93, 4.39, 13.81], [-13.96, 2.39, 14.22], [-12.3, 0.4, 14.62], [-13.22, 1.54, 15.36], [-11.61, 4.51, 15.81], [-9.71, 0.87, 16.24], [-12.3, 2.55, 16.24], [-10.19, 3.73, 17.37], [-12.05, 0.02, 17.37], [-10.88, 1.77, 17.8], [-13.97, 4.75, 18.25], [-14.16, 0.49, 18.99], [-13.23, 3.89, 19.39], [-11.56, 1.9, 19.8], [-12.48, 3.03, 20.54], [-10.14, 0.62, 20.99], [-13.68, 2.37, 21.42], [-11.56, 4.05, 21.42], [-14.18, 5.26, 22.62], [-11.28, 1.45, 22.66], [-10.08, 3.27, 22.91], [-12.52, 0.86, 23.55], [-13.44, 2.03, 24.24], [-12.61, 5.27, 24.73], [-10.71, 3.32, 24.83], [-11.62, 4.38, 25.64], [-14.34, 2.45, 26.25], [-12.41, 3.41, 26.67], [-10.57, 5.3, 26.46], [-3.77, 3.66, 37.91], [-6.67, 4.2, 37.63], [-5.4, 5.27, 35.55], [-5.04, 2.58, 35.59], [-3.77, 3.66, 33.26], [-6.67, 4.2, 33.26], [-5.44, 5.34, 31.0], [-5.11, 2.62, 31.04], [-3.79, 3.87, 28.64], [-6.6, 4.28, 28.98], [-6.3, 1.5, 37.91], [-9.2, 2.04, 37.63], [-7.93, 3.12, 35.55], [-7.57, 0.42, 35.59], [-6.3, 1.5, 33.26], [-9.2, 2.04, 33.26], [-7.93, 3.14, 30.94], [-7.65, 0.45, 30.86], [-6.41, 1.54, 28.33], [-9.26, 2.0, 28.87], [-9.57, 4.74, 37.91], [-12.46, 5.28, 37.63], [-10.46, 0.96, 35.55], [-10.83, 3.66, 35.59], [-9.56, 4.73, 33.26], [-12.46, 5.27, 33.26], [-10.46, 0.96, 31.02], [-10.75, 3.65, 30.94], [-9.44, 4.69, 28.12], [-12.36, 5.36, 28.98], [-12.09, 2.58, 37.91], [-0.88, 3.12, 37.63], [-13.73, 4.2, 35.55], [-13.36, 1.5, 35.59], [-12.09, 2.58, 33.26], [-0.88, 3.12, 33.26], [-13.65, 4.15, 30.97], [-13.42, 1.46, 31.03], [-12.09, 2.67, 28.54], [-0.77, 2.9, 28.87], [-0.51, 0.43, 37.91], [-3.41, 0.96, 37.63], [-2.14, 2.04, 35.55], [-2.51, 4.74, 35.59], [-0.51, 0.42, 33.26], [-3.4, 0.96, 33.26], [-2.19, 1.9, 30.9], [-2.25, 4.62, 30.85], [-0.26, 0.22, 28.45], [-3.75, 1.21, 28.77]], "largest_force_eV_per_A": 0.03}, "run_times": ["structure search with the learned potential PET-MAD and D3 (182 atoms): 462 s on 16 vCPUs (AMD EPYC).", "r²SCAN+rVV10 potentials and edges of a bulk crystal in our DFT code (11 atoms): 7 s on 16 vCPUs (AMD EPYC).", "HSE06 band edges of a bulk crystal in our DFT code (11 atoms): 8 s on 16 vCPUs (AMD EPYC).", "r²SCAN+rVV10 relaxation of a slab in our DFT code, 3 runs (50 to 182 atoms): 67 to 1,812 s each on 16 vCPUs (AMD EPYC).", "r²SCAN+rVV10 single point of a slab in our DFT code, 3 runs (50 to 182 atoms): 45 to 359 s each on 16 vCPUs (AMD EPYC)."]}